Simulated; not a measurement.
{"reaction": "WCp2 + HCl → WHCp2Cl", "what": "Oxidative addition in the gas: the metal inserts into the Cl–H bond of HCl.", "abbreviations": {"Cp": "cyclopentadienyl, C5H5"}, "about": "One reaction of two uncharged molecules in the gas. The first is a precursor for atomic layer or chemical vapour deposition, a fragment of one or the product of its earlier exchanges, and the other a co-reactant, etchant, by-product or radical that it may meet. Such reactions run where doses overlap, and are only analogues of those on a surface. The reaction was listed by rule, so the same pair may react faster in another way, and its molecules may never have been made. Each is taken as a monomer, though some, such as BH3 and many of Al's, dimerise. Formulas show which atoms are joined, and no multiple bonds.", "method": {"program": "PySCF 2.15.1, in Gaussian basis sets with density fitting. Elements beyond Kr have scalar-relativistic core potentials, and lighter ones no relativity.", "search": "The learned potential OrbMol-v2 searched each molecule's shapes, conformers and spins. It sought the path from random guesses with the bonds half made, and by drawing the free molecules together, and followed each saddle down on both sides. Isomers of one complex are taken to interconvert freely.", "structures": "The lowest few forms of each molecule and the lowest path's saddles were relaxed in ωB97X-D3(BJ), in def2-TZVP with def2-SVP on C and H. So were that path's intermediates, and the reactants' complex and the deepest one where the potential binds them by over 34 kJ/mol, in one whole spin. That functional also gave the harmonic vibrations (by finite differences), the dipoles, the Mayer bond orders and the Hirshfeld charges, whose free atoms are spherical, spin-restricted Hartree–Fock ones.", "energies": "Single points on those structures in def2-TZVPD, with no counterpoise correction. ωB97M-V is the main method, and each molecule has the spin that is lowest in it. Open shells are unrestricted, and so is a singlet saddle, pair's complex or molecule with a partly filled d shell, where ωB97X-D3(BJ) finds that lower. Those states were tested for stability only in that functional, from which the others start. The d⁰ molecules of Cr, Ru and Os were tested too, unless a doubt says otherwise, but are taken as open shells only where all four functionals prefer that by 8 kJ/mol or more, since exact exchange favours it. Other singlet molecules are restricted and untested. r²SCAN has no exact exchange, and usually puts barriers too low. Spin–orbit coupling is left out, but for the levels of free O, OH and halogen atoms, which are from separate first-order PBE0 runs in our DFT code.", "thermal_terms": "Ideal gases at 1 bar, of rigid rotors with unscaled harmonic vibrations, each in one conformer. The entropy of modes under about 100 cm⁻¹ is damped by Grimme's formula. All the methods share these terms.", "rates": "Transition-state theory from the free reactants over each saddle, with Eckart's tunnelling. That is in series with their meeting, as hard spheres 5 Å across, and with the products' parting, by detailed balance with such a meeting (or for a single product, with its falling apart at kT/h). They're forward rates, in the limit of high pressure, with any complex in a steady state. An error of 10 kJ/mol changes one eightfold at 300 °C. The shared entropies' error can be tenfold too, and isn't in the spread."}, "known_errors": ["Against measurements on small molecules, ωB97M-V missed three of our five marks. Its reaction enthalpies are off by 7 kJ/mol on average (8%) in 27 cases with no transition metal, which passed, and by 20 (24%) in 14 with one, which missed. Its 16 rates of abstraction are off threefold on average, which passed. Its 12 other rates are off twentyfold, and their changes between like cases by 106%, which missed. The worst are its only two of transition metals: Ti(NMe2)4 with NH3 is ten million times too slow, for no known reason, and Fe(CO)4 with H2, which changes spin, 20,000 times too fast. Its 20 activation energies are off by 7 kJ/mol (42%), which missed. In that order CCSD(T), which lacks that Ti case, is off by 6%, 16%, elevenfold, eightfold and 21%. Four more cases have no calculated rate. Nearly all the rates are of silanes and germanes, and none is of Mo, W, Ru, Rh or Ir, nor of an exchange between centres, a silylation, an addition to an oxo or a transfer of O.", "In 47 random cases with a rate, most of them small, a separate search from other random starts gave one over ten times higher in 1 (2%), by 300,000 times, and over ten times lower in 2.", "DFT refines only the potential's lowest saddle for a stage, unless that fails. "], "molecules": {"WCp2": {"spin": "triplet", "other_spins_over_it_kJ_mol": {"singlet, as one determinant that mixes spins (⟨S²⟩ is 0.99 in ωB97M-V), so the pure spin's gap can be twice this": {"ωB97M-V": 17.7, "PW6B95-D3(BJ)": 16.2, "PBE0-D3(BJ)": 18.0, "r²SCAN-D4": 18.8}}, "charges_e": ["W +0.20"], "dipole_D": 0.37, "symmetry_number": 10}, "HCl": {"spin": "singlet", "reacting_bonds": ["Cl–H 1.28 Å, order 0.99"], "charges_e": ["Cl -0.13"], "dipole_D": 1.26, "symmetry_number": 1}, "WHCp2Cl": {"spin": "singlet", "reacting_bonds": ["W–Cl 2.45 Å, order 0.83", "W–H 1.69 Å, order 0.88"], "charges_e": ["W +0.27"], "dipole_D": 4.78, "symmetry_number": 1}}, "the_parted_bond_in_the_product": "Cl–H 2.73 Å, order 0.00", "reaction_enthalpy_at_298_K_kJ_mol": {"ωB97M-V": -217.5, "PW6B95-D3(BJ)": -229.4, "PBE0-D3(BJ)": -220.1, "r²SCAN-D4": -224.0, "range": "11.9 kJ/mol, 5% of their mean size", "signs": "agree"}, "of_which_zero_point_kJ_mol": 18.0, "reaction_entropy_at_298_K_J_mol_K": -160.6, "ωB97M-V_reaction_free_energy_at_1_bar_kJ_mol": {"100 °C": -157.8, "200 °C": -141.9, "300 °C": -126.1, "400 °C": -110.5}, "paths": [{"whole_spin": "singlet", "tries": 208, "path": "The lowest found. A lower one may exist.", "stages": [{"imaginary_mode_cm-1": "465i", "enthalpy_over_the_free_reactants_at_298_K_kJ_mol": {"ωB97M-V": 26.2, "PW6B95-D3(BJ)": 8.6, "PBE0-D3(BJ)": 18.8, "r²SCAN-D4": 22.2, "range": "17.6 kJ/mol, 93% of their mean size", "signs": "agree"}, "of_which_zero_point_kJ_mol": 8.6, "entropy_at_298_K_J_mol_K": -151.0, "parting": ["Cl–H 1.30 Å, order 0.91"], "forming": ["W–Cl 2.58 Å, order 0.41", "W–H 2.73 Å, order 0.03"], "charge_on_the_first_reactants_atoms_e": -0.21, "structure_Å": "W 0.00 0.00 0.00; C -1.31 -0.61 -1.79; H -1.78 -1.59 -1.86; C -1.91 0.53 -1.16; H -2.93 0.62 -0.81; C -0.93 1.58 -1.25; H -1.08 2.60 -0.92; C 0.24 1.06 -1.93; H 1.12 1.63 -2.20; C 0.00 -0.31 -2.27; H 0.64 -0.96 -2.87; C 1.01 -0.41 2.03; H 0.89 -1.37 2.55; C 2.02 -0.14 1.06; H 2.88 -0.77 0.82; C 1.77 1.19 0.59; H 2.39 1.74 -0.11; C 0.60 1.70 1.28; H 0.20 2.71 1.18; C 0.12 0.70 2.18; H -0.67 0.81 2.92; Cl -0.77 -2.39 0.59; H -1.75 -1.75 1.14"}]}, {"whole_spin": "triplet", "tries": 208, "path": "The lowest found. A lower one may exist.", "stages": [{"saddle_between": "the reactants' complex and the product, by descents in DFT", "imaginary_mode_cm-1": "606i", "enthalpy_over_the_free_reactants_at_298_K_kJ_mol": {"ωB97M-V": -12.0, "PW6B95-D3(BJ)": -21.0, "PBE0-D3(BJ)": -27.4, "r²SCAN-D4": -38.6, "range": "26.6 kJ/mol, 107% of their mean size", "signs": "agree"}, "of_which_zero_point_kJ_mol": 3.7, "entropy_at_298_K_J_mol_K": -134.1, "parting": ["Cl–H 1.69 Å, order 0.34"], "forming": ["W–Cl 3.31 Å, order 0.28", "W–H 1.82 Å, order 0.53"], "charge_on_the_first_reactants_atoms_e": 0.4, "spin_on_them": 1.87, "structure_Å": "W 0.00 0.00 0.00; C -1.98 0.52 -1.02; H -2.88 0.78 -0.47; C -0.98 1.42 -1.52; H -0.97 2.50 -1.39; C -0.01 0.65 -2.22; H 0.88 1.04 -2.71; C -0.40 -0.72 -2.17; H 0.14 -1.55 -2.61; C -1.61 -0.80 -1.43; H -2.16 -1.71 -1.18; C 0.50 0.26 2.22; H -0.24 0.50 2.97; C 1.32 1.17 1.48; H 1.29 2.25 1.54; C 2.19 0.41 0.64; H 2.93 0.81 -0.05; C 1.92 -0.97 0.86; H 2.42 -1.81 0.37; C 0.88 -1.07 1.83; H 0.42 -1.99 2.20; Cl -2.51 -1.16 1.83; H -1.45 -0.06 1.11"}]}], "rates": {"whole_spin": "triplet", "°C": [100, 200, 300, 400], "log10_rate_constant_cm3_per_molecule_and_s": {"ωB97M-V": [-11.8, -11.9, -12.1, -12.1], "PW6B95-D3(BJ)": [-10.5, -11.0, -11.2, -11.4], "PBE0-D3(BJ)": [-9.8, -10.3, -10.7, -10.9], "r²SCAN-D4": [-9.4, -9.5, -9.8, -10.1], "range": [2.4, 2.4, 2.3, 2.0]}, "ωB97M-V_log10_chance_per_collision": [-2.3, -2.6, -2.7, -2.8], "ωB97M-V_limited_at_300_°C_by": "a saddle", "ωB97M-V_tunnelling_factor_at_the_highest_saddle": [1.0, 1.0, 1.0, 1.0]}, "doubts": ["A single product has to lose its energy in collisions, so at a reactor's low pressure the rate can be far lower, or the product may fall apart in another way.", "An open 5d shell has strong spin–orbit coupling, which is left out, and can move these energies by tens of kJ/mol.", "Some of these results are doubtful; see the notes after them."], "notes_on_the_results": {"doubts": ["The rate is the triplet path's, which the products in their lowest spins can reach only by a change of spin. That crossing wasn't calculated, and can make it far slower, unless they can first form in that spin at little cost.", "Its highest saddle lies below the free reactants in electronic energy, where transition-state theory overstates the rate. No barrier was sought on the way into the complex before it."]}, "run_times": ["search over shapes, conformers and spins, with the learned potential OrbMol-v2, 3 runs (2 to 23 atoms): 10 to 312 s each on 4 vCPUs (AMD EPYC).", "ωB97X-D3(BJ) relaxations and vibrations, and single points in four functionals, in PySCF, 2 runs (21 to 23 atoms): 4,897 to 5,001 s each on 8 vCPUs (AMD EPYC).", "ωB97X-D3(BJ) relaxations and vibrations, and single points in four functionals, in PySCF (2 atoms): 8 s on 4 vCPUs (AMD EPYC).", "search for a reaction's path, with the learned potential OrbMol-v2, 4 runs (23 atoms): 608 to 839 s each on 16 vCPUs (AMD EPYC).", "ωB97X-D3(BJ) saddle search and vibrations, and single points in four functionals, in PySCF, 2 runs (23 atoms): 2,559 to 9,930 s each on 8 vCPUs (Intel Xeon)."]}